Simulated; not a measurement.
{"formula": "Fr3OsO4", "space_group": "I4/mmm", "property": "relaxed structure and formation energy", "method": {"name": "r²SCAN", "program": "dft", "known_error": "On oxides and halides in our tests, it missed measured formation enthalpies by 0.07 eV per atom and volumes by 1% on average."}, "notes": ["A learned potential took the relaxation's first steps, and DFT finished it. No distortion of lower symmetry was looked for, except any that an order of spins or orbitals brings, so the crystal may be unstable against one.", "The values with spin–orbit coupling rest on a further run, with no atom moved and the spins started along c. All the others leave it out.", "The hull is built from a list of measured and predicted phases of these elements, in the same method. Most of those were relaxed by a learned potential and then loosely by DFT, which in a few left the potential's cell as it was.", "A label such as Fr1 counts that element's sites, in the structure's order.", "The formation energy is relative to bcc Fr (a calculated form, as the solid has never been made), hcp Os and O₂ molecules.", "Our list of phases has no other structure of this formula, so none was compared.", "Nearly all the compounds of Fr from which the hull is built are copies of like elements' compounds, so a missing competing phase is likelier than usual.", "Francium has no stable isotope, so this crystal is radioactive.", "The magnetic orders were compared without spin–orbit coupling, which is strong on Os, and can change which is lowest.", "r²SCAN can choose the wrong magnetic order, or give one to a crystal that really has none."], "caution": "Some of these results are doubtful; see the notes after them.", "values": {"formation_energy_eV_per_atom": -1.427, "energy_above_hull_meV_per_atom": 0, "band_gap_eV": 0.29, "gap_is_direct": false, "least_direct_gap_eV": 0.41, "density_g_per_cm3": 7.76, "volume_Å3_per_atom": 24.68, "magnetic_order": "ferromagnetic", "kind_of_order_is_decided_in_this_method": false, "net_moment_μB_per_formula_unit": 1.0, "formation_energy_with_spin_orbit_eV_per_atom": -1.432, "band_gap_with_spin_orbit_eV": 0.28, "dimensions_of_bonding": 3, "is_polar": false, "nearest_neighbours_Å": {"Os–O": 1.84, "Fr–O": 3.09}, "neighbours": {"Fr1": "4 O at 3.09 Å [FrO₄ square]", "Fr2": "8 O at 3.25 Å", "Os": "4 O at 1.84 Å [OsO₄ square]", "O": "1 Os at 1.84 Å and 5 Fr (1 at 3.09 and 4 at 3.25 Å)"}, "lowest_mixture_of_other_formulas": [{"formula": "Fr3OsO5", "space_group": "P3_121", "share_of_atoms": 0.562, "formation_energy_eV_per_atom": -1.511, "structure_is_by_analogy": true}, {"formula": "Fr4OsO4", "space_group": "I4/m", "share_of_atoms": 0.422, "formation_energy_eV_per_atom": -1.325, "structure_is_by_analogy": true}, {"formula": "Os", "share_of_atoms": 0.016}], "energy_above_that_mixture_meV_per_atom": -18}, "structure": {"cell": {"a": 6.97, "c": 8.128}, "sites": [["Fr", "2a", 0, 0, 0], ["Fr", "4d", 0, 0.5, 0.25], ["Os", "2b", 0, 0, 0.5], ["O", "8h", 0.3133, 0.3133, 0]], "relaxed_in": "r²SCAN", "before_relaxation": {"source": "a guess, made by putting other elements into another crystal's structure, with its cell estimated from like compounds, by learned potentials and a fit to DFT's volumes", "space_group": "I4/mmm", "cell": {"a": 6.955, "c": 8.198}, "sites": [["Fr", "2a", 0, 0, 0], ["Fr", "4d", 0, 0.5, 0.25], ["Os", "2b", 0, 0, 0.5], ["O", "8h", 0.3098, 0.3098, 0]]}}, "notes_on_the_results": {"notes": ["The relaxed crystal is itself among the listed phases, one built by analogy with a form of Cs₃OsO₄.", "The magnetic order is undecided, since the lowest states are too close to rank with confidence.", "A distortion to a lower symmetry shifts atoms by up to 0.07 Å, which is averaged out in the structure that is given. Before that averaging, Os has 4 O (2 at 1.80 and 2 at 1.88 Å).", "Both edges of the gap belong to the majority spin. Its gap is called direct or indirect in the zone of the magnetic cell, which is twice as large as the crystal's primitive cell and folds its bands.", "Spin–orbit coupling changes the gap by at most a third, and on average narrows the direct gaps by under a third of the least one, so the bands are taken not to be inverted by it.", "Without a U, the gap in r²SCAN of a compound with moments on an open d shell can be several times too narrow."]}, "run_times": {"relaxation_and_ground_state": ["The learned potential PET-MAD, first guess at the structure, which DFT may not use (8 atoms): 15 s on 4 vCPUs (AMD EPYC).", "r²SCAN single point, 10 runs: from 13 s (8 atoms, 128 k-points, light settings) to 3.7 min (16 atoms, 64 k-points, spin-polarised, light settings) on 4 vCPUs (Intel Xeon), summing to 9.9 min.", "r²SCAN single point, 3 runs (spin-polarised): from 17 s (16 atoms, 64 k-points, light settings) to 2.0 min (32 atoms, 32 k-points, light settings) on 16 vCPUs (Intel Xeon), summing to 3.0 min.", "r²SCAN relaxation, 5 runs (spin-polarised): from 28 s (8 atoms, 6×6×6 k-mesh, 2 steps) to 3.6 min (16 atoms, 108 k-points, 7 steps) on 16 vCPUs, summing to 6.5 min.", "r²SCAN single point with band energies, 4 runs (16 atoms, spin-polarised): from 20 s (108 k-points, bands at 7 k-points) to 55 s (108 k-points, bands at 28 k-points) on 16 vCPUs, summing to 2.3 min.", "r²SCAN+SOC single point with band energies, 2 runs (16 atoms, 32 k-points): 2.8 min (bands at 13 k-points) and 16 min (with a search for the band edges over many further k-points) on 16 vCPUs (Intel Xeon).", "Together these used 8.8 vCPU-hours."]}}